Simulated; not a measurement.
{"material": "P4₂/mnm MgF₂(110) on F-43m SiC(110)", "family": "junctions of semiconductors and insulators", "design": {"substrate": "SiC", "film": "MgF2", "fit": 1}, "method": "One abrupt interface between two stoichiometric slabs in vacuum, at 0 K, with the film strained to the substrate. Indices are on the axes of each space group's standard setting. Each crystal was relaxed beforehand in r²SCAN+rVV10 in VASP. The learned potential PET-MAD ranked its faces and endings, and with D3 chose the arrangement, and but for magnetic metals and some other magnets set the film's thinning and inner displacements and each slab's far face, which DFT holds as they are. r²SCAN+rVV10 in our DFT code (PAW, 480 eV, dipole correction) relaxed up to 6 Å on each side of the interface, and the same atoms of each slab alone, for up to three pairs of endings. The values are those of the pair with the highest work of separation less the cost of its two cuts, which is the potential's less what the bare slabs gain in DFT. Band edges are those of the unstrained bulk crystals in HSE06, plus any spin–orbit shift from r²SCAN in VASP, lined up by the atoms' potentials in each slab's middle, and followed to the interface along any field there.", "check_against_measurements": {"summary": "The valence offsets were compared with published measurements on 103 pairs, whatever face was measured, and the conduction offsets on 40, many of them derived from measured gaps. They were 0.91 and 0.93 eV off (root mean square). Half of the valence offsets were within 0.38 eV, but 19 missed by over 1 eV, and the worst by 3.9 eV. Sorted afterwards, those with a face that is said to be made neutral by a partly filled plane, or with a warning of a field, did no better than predicting no change, and those with a gap of over 6 eV were about 1.2 eV off. The work and the dipole are unchecked. About a fifth of the library was added after this comparison: most of its magnets, ordered alloys and semimetals, every crystal of over 24 atoms, and those with Pr, Nd or a noble gas.", "properties": {"valence offset": {"bar": "missed, with a mean error in a change of 0.92 eV, against a bar of 0.35 and 1.76 for predicting no change", "least_change_taken_as_resolved": "0.95 eV"}, "conduction offset": {"bar": "missed, with a mean error in a change of 0.70 eV, against a bar of 0.35 and 1.42 for predicting no change", "least_change_taken_as_resolved": "0.95 eV"}}}, "known_limit": "Our DFT code often warns that a k-mesh, which is shifted off Γ, lacks the crystal's symmetry. For 107 bulk crystals with that warning, the HSE06 gaps were within 0.1 eV of VASP's. Its effect on the slabs is untested.", "warnings": ["Nothing tests how far the two crystals would react in time, or whether this interface could be grown. Other faces, endings or oxygen contents can give very different values."], "caution": "Some of these results are doubtful; see the notes after them.", "substrate": {"formula": "SiC", "space_group": "F-43m", "lattice_lengths_A": [4.35, 4.35, 4.35], "face": "(110)", "cells_in_the_ending": 1, "outer_planes_before_relaxing": "SiC, SiC at 1.5 Å", "on_the_relaxed_bare_face": "each element's outermost atom lies at a depth of 0.0 Å for C and 0.2 Å for Si", "hse06_gap_eV": 2.22, "r2scan_rvv10_gap_without_spin_orbit_coupling_eV": 1.68, "spin_orbit_coupling_included": false, "bare_ionisation_energy_eV": 6.72, "bare_electron_affinity_eV": 4.49}, "film": {"formula": "MgF2", "space_group": "P4_2/mnm", "lattice_lengths_A": [4.586, 4.586, 3.027], "face": "(110)", "cells_in_the_ending": 1, "outer_planes_before_relaxing": "F, Mg₂F₂ at 1.3 Å, F at 2.6 Å", "on_the_relaxed_bare_face": "each element's outermost atom lies at a depth of 0.0 Å for F and 1.1 Å for Mg", "note": "The lattice lengths are the unstrained crystal's, and the bare levels the strained film's.", "hse06_gap_eV": 9.63, "r2scan_rvv10_gap_without_spin_orbit_coupling_eV": 8.14, "spin_orbit_coupling_included": false, "bare_ionisation_energy_eV": 11.25, "bare_electron_affinity_eV": 1.62}, "fit": "2 cells of MgF₂(110) on 3 of SiC(110), with [001] along [1-10], in 40.1 Å² and 144 atoms; the film is strained by +1.6% and +0.6% in the plane and −0.4% along its normal", "values": {"valence_offset_eV": -5.51, "conduction_offset_eV": 1.89, "work_of_separation_J_per_m2": 1.16, "shortest_distance_across_A": 1.65, "interface_dipole_eV": -0.98, "alignment": "straddling (type I), with the lower conduction edge in SiC and the higher valence edge in SiC"}, "standard_errors": {}, "definitions": {"valence_offset_eV": "The film's valence edge less the substrate's.", "conduction_offset_eV": "The film's conduction edge less the substrate's.", "work_of_separation_J_per_m2": "The energy to part the interface into two relaxed slabs, with the film still strained.", "shortest_distance_across_A": "The shortest distance between an atom of the substrate and one of the film.", "interface_dipole_eV": "How far joining raises the film's levels against the substrate's, from where a common vacuum level puts them."}, "search": ["the learned potential PET-MAD, with D3's dispersion, relaxed 32 placings, and has a work of separation of 1.31 J/m² for this one", "SiC ends, before relaxing and in one cell of its face, in SiC, SiC at 1.5 Å", "MgF₂ ends, before relaxing and in one cell of its face, in F, Mg₂F₂ at 1.3 Å, F at 2.6 Å"], "other_endings": [], "bonding": "shortest distance across 1.65 Å (F–Si, the film's atom first); contacts within 1.17 times their covalent radii and 0.7 Å of both atoms' shortest: F–Si 5.0 per nm² at 1.65–1.82 Å, Mg–C 2.5 per nm² at 2.38 Å", "structure": {"cell_A": [[3.076, 0.0, 0.0], [0.0, 13.051, 0.0], [0.0, 0.0, 50.4]], "symbols": "Si C Si C Si C Si C Si C Si C Si C Si C Si C Si C Si C Si C Si C Si C Si C Si C Si C Si C Si C Si C Si C Si C Si C Si C Si C Si C Si C Si C Si C Si C Si C Si C Si C Si C Si C Si C F Mg Mg F F F F Mg Mg F F F F Mg Mg F F F F Mg Mg F F F F Mg Mg F F F F Mg Mg F F F F Mg Mg F F F F Mg Mg F F F F Mg Mg F F F F Mg Mg F F F F Mg Mg F F F F Mg Mg F F F", "substrate_atoms": 72, "positions_from_the_learned_potential_A": [[1.53, 1.95, 6.89], [3.07, 1.13, 6.65], [3.08, 0.0, 8.12], [1.54, 3.29, 8.16], [1.54, 2.17, 9.73], [3.07, 1.08, 9.7], [3.08, 0.0, 11.24], [1.54, 3.27, 11.25], [1.54, 2.18, 12.78], [0.0, 1.09, 12.78], [0.0, 0.0, 14.32], [1.54, 3.26, 14.32], [1.54, 2.18, 15.86], [0.0, 1.09, 15.86], [0.0, 0.0, 17.39], [1.54, 3.26, 17.39], [1.54, 2.17, 18.93], [0.0, 1.08, 18.92], [0.0, 13.05, 20.45], [1.54, 3.25, 20.45], [1.54, 2.16, 22.02], [3.08, 1.07, 21.97], [0.0, 12.97, 23.44], [1.54, 3.29, 23.43], [1.53, 6.3, 6.89], [3.07, 5.48, 6.65], [3.08, 4.35, 8.12], [1.54, 7.64, 8.16], [1.54, 6.52, 9.73], [3.07, 5.43, 9.7], [3.08, 4.35, 11.24], [1.54, 7.62, 11.25], [1.54, 6.53, 12.78], [0.0, 5.44, 12.78], [0.0, 4.35, 14.32], [1.54, 7.61, 14.32], [1.54, 6.53, 15.86], [0.0, 5.44, 15.86], [0.0, 4.35, 17.39], [1.54, 7.61, 17.39], [1.54, 6.53, 18.94], [0.0, 5.44, 18.93], [3.08, 4.34, 20.46], [1.54, 7.62, 20.48], [1.54, 6.5, 22.03], [3.07, 5.45, 22.02], [3.07, 4.16, 23.38], [1.54, 7.66, 23.53], [1.53, 10.65, 6.89], [3.07, 9.83, 6.65], [3.08, 8.7, 8.12], [1.54, 11.99, 8.16], [1.54, 10.87, 9.73], [3.07, 9.79, 9.7], [3.08, 8.7, 11.24], [1.54, 11.97, 11.25], [1.54, 10.88, 12.78], [0.0, 9.79, 12.78], [0.0, 8.7, 14.32], [1.54, 11.96, 14.32], [1.54, 10.88, 15.86], [0.0, 9.79, 15.86], [0.0, 8.7, 17.39], [1.54, 11.96, 17.39], [1.54, 10.88, 18.94], [3.08, 9.8, 18.93], [0.0, 8.71, 20.44], [1.54, 11.95, 20.49], [1.54, 10.92, 22.1], [0.0, 9.84, 22.01], [3.08, 8.49, 23.22], [1.54, 11.98, 23.66], [3.07, 8.2, 43.75], [0.0, 4.93, 42.37], [1.53, 8.2, 42.62], [1.54, 6.16, 42.58], [1.54, 3.71, 42.57], [3.07, 8.19, 41.22], [3.08, 4.94, 40.46], [3.08, 8.2, 39.25], [1.54, 4.93, 39.17], [1.54, 2.96, 39.22], [1.54, 6.9, 39.21], [3.08, 4.93, 37.94], [3.08, 8.2, 37.25], [3.08, 4.93, 35.97], [1.54, 8.2, 35.97], [1.54, 6.22, 35.98], [1.54, 3.65, 35.97], [3.08, 8.19, 34.7], [3.08, 4.93, 34.01], [3.08, 8.2, 32.74], [1.54, 4.93, 32.74], [1.54, 2.96, 32.75], [1.54, 6.91, 32.74], [3.08, 4.93, 31.47], [3.08, 8.2, 30.78], [3.08, 4.93, 29.53], [1.54, 8.2, 29.52], [1.54, 6.23, 29.46], [1.54, 3.66, 29.52], [3.08, 8.25, 28.22], [0.0, 4.89, 27.55], [3.08, 8.1, 26.28], [1.54, 4.87, 26.33], [1.54, 2.92, 26.4], [1.54, 6.85, 26.41], [0.0, 5.05, 24.97], [3.07, 1.67, 43.75], [0.0, 11.46, 42.37], [1.53, 1.67, 42.62], [1.54, 12.68, 42.58], [1.54, 10.23, 42.57], [3.07, 1.67, 41.22], [3.08, 11.46, 40.46], [3.08, 1.67, 39.25], [1.54, 11.46, 39.17], [1.54, 9.49, 39.22], [1.54, 0.38, 39.21], [3.08, 11.46, 37.94], [3.08, 1.67, 37.25], [3.08, 11.46, 35.97], [1.54, 1.67, 35.97], [1.54, 12.74, 35.98], [1.54, 10.17, 35.97], [3.08, 1.67, 34.7], [3.08, 11.46, 34.01], [3.08, 1.67, 32.74], [1.54, 11.46, 32.74], [1.54, 9.48, 32.75], [1.54, 0.38, 32.74], [3.08, 11.46, 31.47], [3.08, 1.67, 30.78], [3.07, 11.45, 29.45], [1.54, 1.68, 29.56], [1.54, 12.73, 29.41], [1.54, 10.19, 29.42], [3.08, 1.72, 28.34], [3.08, 11.29, 27.17], [0.0, 1.62, 26.45], [1.54, 11.46, 25.97], [1.54, 9.39, 26.0], [1.54, 0.32, 26.55], [3.08, 1.04, 24.65]], "relaxed_positions_A": [[1.53, 1.95, 6.89], [3.07, 1.13, 6.65], [3.08, 0.0, 8.12], [1.54, 3.29, 8.16], [1.54, 2.17, 9.73], [3.07, 1.08, 9.7], [3.08, 0.0, 11.24], [1.54, 3.27, 11.25], [1.54, 2.18, 12.78], [0.0, 1.09, 12.78], [0.0, 0.0, 14.32], [1.54, 3.26, 14.32], [1.54, 2.18, 15.86], [0.0, 1.09, 15.86], [0.0, 0.0, 17.39], [1.54, 3.26, 17.39], [1.54, 2.18, 18.93], [0.0, 1.09, 18.92], [0.0, 13.06, 20.46], [1.54, 3.25, 20.47], [1.54, 2.16, 22.05], [3.08, 1.06, 21.99], [-0.0, 12.96, 23.45], [1.54, 3.28, 23.49], [1.53, 6.3, 6.89], [3.07, 5.48, 6.65], [3.08, 4.35, 8.12], [1.54, 7.64, 8.16], [1.54, 6.52, 9.73], [3.07, 5.43, 9.7], [3.08, 4.35, 11.24], [1.54, 7.62, 11.25], [1.54, 6.53, 12.78], [0.0, 5.44, 12.78], [0.0, 4.35, 14.32], [1.54, 7.61, 14.32], [1.54, 6.53, 15.86], [0.0, 5.44, 15.86], [0.0, 4.35, 17.39], [1.54, 7.61, 17.39], [1.54, 6.52, 18.94], [-0.0, 5.44, 18.94], [3.08, 4.34, 20.48], [1.54, 7.61, 20.49], [1.54, 6.51, 22.06], [3.08, 5.46, 22.05], [3.08, 4.16, 23.41], [1.54, 7.69, 23.56], [1.53, 10.65, 6.89], [3.07, 9.83, 6.65], [3.08, 8.7, 8.12], [1.54, 11.99, 8.16], [1.54, 10.87, 9.73], [3.07, 9.79, 9.7], [3.08, 8.7, 11.24], [1.54, 11.97, 11.25], [1.54, 10.88, 12.78], [0.0, 9.79, 12.78], [0.0, 8.7, 14.32], [1.54, 11.96, 14.32], [1.54, 10.88, 15.86], [0.0, 9.79, 15.86], [0.0, 8.7, 17.39], [1.54, 11.96, 17.39], [1.54, 10.89, 18.95], [3.08, 9.8, 18.93], [0.0, 8.7, 20.44], [1.54, 11.96, 20.49], [1.54, 10.92, 22.08], [0.0, 9.85, 22.0], [3.08, 8.53, 23.23], [1.54, 11.96, 23.66], [3.07, 8.19, 43.76], [0.0, 4.92, 42.38], [1.54, 8.19, 42.62], [1.54, 6.15, 42.59], [1.54, 3.7, 42.58], [3.07, 8.18, 41.23], [3.08, 4.93, 40.47], [3.08, 8.19, 39.26], [1.54, 4.92, 39.18], [1.54, 2.95, 39.23], [1.54, 6.89, 39.22], [3.08, 4.92, 37.94], [3.08, 8.19, 37.25], [3.08, 4.92, 35.98], [1.54, 8.18, 35.98], [1.54, 6.21, 35.99], [1.54, 3.64, 35.98], [3.08, 8.18, 34.71], [3.08, 4.92, 34.02], [3.08, 8.18, 32.75], [1.54, 4.92, 32.75], [1.54, 2.95, 32.76], [1.54, 6.9, 32.75], [3.08, 4.92, 31.48], [3.08, 8.19, 30.79], [3.08, 4.92, 29.53], [1.54, 8.19, 29.5], [1.54, 6.22, 29.5], [1.54, 3.65, 29.56], [3.08, 8.23, 28.22], [-0.0, 4.87, 27.56], [3.08, 8.06, 26.26], [1.54, 4.85, 26.32], [1.54, 2.9, 26.47], [1.54, 6.83, 26.46], [-0.0, 5.06, 25.0], [3.07, 1.66, 43.76], [0.0, 11.45, 42.38], [1.54, 1.66, 42.62], [1.54, 12.67, 42.59], [1.54, 10.22, 42.58], [3.07, 1.66, 41.23], [3.08, 11.45, 40.47], [3.08, 1.66, 39.26], [1.54, 11.45, 39.18], [1.54, 9.48, 39.23], [1.54, 0.37, 39.22], [3.08, 11.45, 37.94], [3.08, 1.66, 37.25], [3.08, 11.45, 35.98], [1.54, 1.66, 35.98], [1.54, 12.73, 35.99], [1.54, 10.16, 35.98], [3.08, 1.66, 34.71], [3.08, 11.45, 34.02], [3.08, 1.66, 32.75], [1.54, 11.45, 32.75], [1.54, 9.47, 32.76], [1.54, 0.37, 32.75], [3.08, 11.45, 31.48], [3.08, 1.66, 30.79], [3.08, 11.44, 29.41], [1.54, 1.67, 29.56], [1.54, 12.71, 29.44], [1.54, 10.17, 29.44], [3.08, 1.7, 28.36], [3.08, 11.29, 27.23], [-0.0, 1.61, 26.47], [1.54, 11.44, 25.98], [1.54, 9.39, 26.06], [1.54, 0.3, 26.61], [3.08, 0.99, 24.69]], "largest_force_eV_per_A": 0.023}, "notes_on_the_results": {"warnings": ["The joined cell has rearranged, moving an atom of F in MgF₂ by 2.6 Å, and another search could end elsewhere.", "The crystals have begun to react or mix, and the values include that. These atoms have lost at least half of their shortest bonds to their own crystal, and are bonded to the other: 1 F of MgF₂ (from Mg to Si)."]}, "run_times": ["structure search with the learned potential PET-MAD and D3 (144 atoms): 415 s on 16 vCPUs (AMD EPYC).", "r²SCAN+rVV10 potentials and edges of a bulk crystal in our DFT code, 2 runs (2 to 6 atoms): 3 to 6 s each on 16 vCPUs (AMD EPYC, Intel Xeon).", "HSE06 band edges of a bulk crystal in our DFT code, 2 runs (2 to 6 atoms): 5 to 8 s each on 16 vCPUs (Intel Xeon).", "r²SCAN+rVV10 relaxation of a slab in our DFT code, 3 runs (72 to 144 atoms): 63 to 366 s each on 16 vCPUs (AMD EPYC, Intel Xeon).", "r²SCAN+rVV10 single point of a slab in our DFT code, 3 runs (72 to 144 atoms): 32 to 96 s each on 16 vCPUs (AMD EPYC, Intel Xeon)."]}